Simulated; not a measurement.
{"subject": "Segregation of P to the (10-12)[1-210] symmetric tilt boundary of Ru (hcp)", "series": ["Guests at the (10-12)[1-210] symmetric tilt boundary of Ru (hcp), in which the guest changes", "P at the grain boundaries of Ru (hcp), in which the boundary changes", "P at the (10-12)[1-210] symmetric tilt boundary of hcp metals, in which the host changes"], "method": "Plane-wave PAW r²SCAN, at a cutoff of 450 eV, with no spin–orbit coupling, zero-point energy or entropy. The periodic cell has 128 sites and one guest for every 0.69 nm² of the boundary, 8.3 Å from its images. Its size is fixed, and its second boundary, whose atoms are held, is 12.7 Å away. The learned potential PET-MAD proposed forms at the boundary from 55 starts. r²SCAN relaxed 7 of those forms, mostly the likeliest to be lowest. The perfect crystal, in a cell of 96 sites, was searched likewise. The starts had the guest both on sites and in holes, and an atom that it replaces goes to the perfect crystal. A guest beside a vacancy wasn't tried, and a large one may lie lower there. Relaxations ran to 0.015 eV/Å, looser than the program's default, on 6 k-points with a Gaussian smearing of 0.25 eV. Each energy is a single point on 36 k-points, at a smearing of 0.15 eV, with a search for lower electronic states, extrapolated to no smearing. In those the program solves a few k-points and interpolates to the rest, which isn't its default, and the search's trials take a coarser mesh. The other cells' meshes are about as dense. The other methods are such single points on r²SCAN's lowest structures, scaled to their own volume of Ru: PBEsol (360 eV, lengths × 0.9954) and RPBE (360 eV, lengths × 1.0116). Neighbours are an element's atoms up to 1.25 times as far as its nearest. A segregation energy is a form's energy less that of the guest's lowest form in the perfect crystal, so a negative one means that the boundary binds it. Whether the guest would dissolve or precipitate isn't tested.", "known_errors": "In our tests on 14 cases in metals, twice the area moved the lowest segregation energy by 0.04 eV on average (6% of the mean size, and at most 0.20 eV), and the change in the work of separation by 0.05 eV on average (5% of the mean size, and at most 0.39 eV). Harder searches on other potentials found a form over 0.05 eV lower, in the bulk or at the boundary, in none of 40 random cases, and on the faces in 1 of 40.", "lab_check": "This sort missed its lab check, of segregation energies in metals. Differences between guests' enthalpies in one metal were off by 0.43 eV, or 139% of their measured size. The median of three of our higher-energy boundaries stood for a polycrystal. Ours is the lowest site's energy at 0 K, while a measurement is made hot, and averages over many sites.", "clean_boundary": {"method": "r²SCAN", "crystal": "hcp", "disorientation_deg": 84.59, "energy_J_m2": 0.97, "excess_volume_A": 0.09, "work_of_separation_J_m2": 5.69, "roomiest_hole_radius_A": 1.89, "roomiest_hole_radius_in_the_bulk_A": 1.89, "repeat_in_coincidence_cells": 1, "found_by": "A search of 2,447 trials on interatomic potentials, ranked by the learned PET-MAD, varied the grains' slide, the boundary's number of atoms and its repeat, at the crystal's composition. r²SCAN relaxed the lowest candidates, and this is the lowest of those that ended soundly, or the simplest that ties with it."}, "in_the_perfect_crystal": [{"form": "in place of Ru", "r²SCAN": {"site_without_the_guest": {"neighbours": "12 Ru at a mean 2.67 Å", "Voronoi_volume_A3": 13.5}, "guest_to_neighbours_A": {"Ru": [2.63, 2.63, 2.63, 2.63, 2.64, 2.64, 2.71, 2.71, 2.72, 2.72, 2.73, 2.73]}, "guest_Voronoi_volume_A3": 13.5, "largest_move_of_the_host_A": 0.02, "guest_Bader_charge_e": -0.37}}], "at_the_boundary": [{"form": "in place of Ru, on the plane (the tightest site)", "such_places_per_nm2": 5.84, "r²SCAN": {"site_without_the_guest": {"neighbours": "11 Ru at a mean 2.61 Å", "Voronoi_volume_A3": 12.9}, "guest_to_neighbours_A": {"Ru": [2.47, 2.48, 2.48, 2.48, 2.56, 2.56, 2.56, 2.56, 2.62, 2.81, 2.81]}, "guest_Voronoi_volume_A3": 12.4, "largest_move_of_the_host_A": 0.11, "guest_Bader_charge_e": -0.33, "segregation_energy_eV": -1.5}}, {"form": "in place of Ru, 1.9 Å from the plane", "such_places_per_nm2": 11.68, "r²SCAN": {"site_without_the_guest": {"neighbours": "12 Ru at a mean 2.69 Å", "Voronoi_volume_A3": 13.6}, "guest_to_neighbours_A": {"Ru": [2.45, 2.5, 2.51, 2.53, 2.53, 2.55, 2.55, 2.75, 2.75, 2.86]}, "guest_Voronoi_volume_A3": 13.3, "largest_move_of_the_host_A": 0.13, "guest_Bader_charge_e": -0.33, "segregation_energy_eV": -0.75}}, {"form": "in place of Ru, 2.9 Å from the plane", "such_places_per_nm2": 11.68, "r²SCAN": {"site_without_the_guest": {"neighbours": "12 Ru at a mean 2.68 Å", "Voronoi_volume_A3": 13.6}, "guest_to_neighbours_A": {"Ru": [2.51, 2.51, 2.52, 2.53, 2.55, 2.61, 2.61, 2.73, 2.73, 2.79, 2.79]}, "guest_Voronoi_volume_A3": 13.1, "largest_move_of_the_host_A": 0.21, "guest_Bader_charge_e": -0.35, "segregation_energy_eV": -0.54}}, {"form": "in place of Ru, 1.3 Å from the plane", "such_places_per_nm2": 11.68, "r²SCAN": {"site_without_the_guest": {"neighbours": "12 Ru at a mean 2.68 Å", "Voronoi_volume_A3": 13.6}, "guest_off_that_site_A": 0.38, "guest_to_neighbours_A": {"Ru": [2.43, 2.43, 2.51, 2.52, 2.52, 2.67, 2.67, 2.77, 2.79, 2.98, 2.99]}, "guest_Voronoi_volume_A3": 13.5, "largest_move_of_the_host_A": 0.15, "guest_Bader_charge_e": -0.32, "segregation_energy_eV": -0.33}}, {"form": "in place of Ru, 3.4 Å from the plane", "such_places_per_nm2": 11.68, "r²SCAN": {"site_without_the_guest": {"neighbours": "12 Ru at a mean 2.68 Å", "Voronoi_volume_A3": 13.6}, "guest_to_neighbours_A": {"Ru": [2.59, 2.59, 2.61, 2.61, 2.62, 2.65, 2.71, 2.73, 2.75, 2.76, 2.78, 2.79]}, "guest_Voronoi_volume_A3": 13.6, "largest_move_of_the_host_A": 0.05, "guest_Bader_charge_e": -0.36, "segregation_energy_eV": -0.01}}, {"form": "interstitial, 1.1 Å from the plane", "such_places_per_nm2": 11.68, "r²SCAN": {"nearest_site_of_the_clean_cell_A": 1.73, "guest_to_neighbours_A": {"Ru": [2.14, 2.18, 2.18, 2.23, 2.4, 2.41]}, "guest_Voronoi_volume_A3": 11.4, "largest_move_of_the_host_A": 0.5, "guest_Bader_charge_e": 0.01, "segregation_energy_eV": 0.03}}, {"form": "in place of Ru, on the plane (the roomiest site)", "such_places_per_nm2": 5.84, "r²SCAN": {"site_without_the_guest": {"neighbours": "13 Ru at a mean 2.79 Å", "Voronoi_volume_A3": 14.8}, "guest_to_neighbours_A": {"Ru": [2.5, 2.51, 2.51, 2.51, 2.67, 2.68, 2.68, 2.98, 2.99]}, "guest_Voronoi_volume_A3": 14.6, "largest_move_of_the_host_A": 0.19, "guest_Bader_charge_e": -0.32, "segregation_energy_eV": 0.11}}], "lowest_form": {"segregation_energy_eV": {"r²SCAN": -1.5, "PBEsol": -1.52, "RPBE": -1.41}, "agreement": "The methods agree on the sign. In r²SCAN, PBEsol and RPBE the boundary binds the guest. They span 0.11 eV, or 7% of the largest."}, "cohesion": {"method": "The cell is parted at the weakest cut that was found for the clean boundary (others may be as weak) by 13 Å of vacuum, with a dipole correction, and relaxed. The change in the work of separation is the guest's energy on the faces less that in its lowest form at the boundary (Rice and Wang's measure), so a positive one strengthens it and a negative one embrittles it. This is ideal brittle parting, with no plasticity, and it matters only as far as the guest gathers there. r²SCAN relaxed 5 of the potential's forms on the faces.", "lab_check": "This sort passed its lab check, of the sign of a guest's effect on cohesion in metals. Most of those measurements are loose, and the size of the change is unchecked.", "with_the_guest_in_its_lowest_form_on_or_just_under_either_face": {"form": "added, 0.2 Å beyond the outermost plane of a face", "r²SCAN": {"guest_to_neighbours_A": {"Ru": [2.36, 2.36, 2.44, 2.44, 2.58]}, "largest_move_of_the_host_A": 0.1, "guest_Bader_charge_e": -0.33, "change_in_work_function_eV": 0.04, "segregation_energy_eV": -3.23}, "change_in_work_of_separation_eV_per_guest": {"r²SCAN": -1.73, "PBEsol": -1.58, "RPBE": -1.6}, "at_this_coverage": {"r²SCAN": {"J_m2": -0.4, "percent_of_the_clean_work": -7.1}}, "agreement": "The methods agree on the sign. In r²SCAN, PBEsol and RPBE it lowers the work of separation of the boundary. They span 0.15 eV, or 9% of the largest."}, "with_the_guest_left_where_that_cut_finds_it": {"form": "in place of Ru, 1.1 Å beneath the outermost plane of a face, though open to the vacuum", "r²SCAN": {"site_without_the_guest": {"neighbours": "9 Ru at a mean 2.64 Å"}, "guest_to_neighbours_A": {"Ru": [2.45, 2.45, 2.5, 2.5, 2.53, 2.53, 2.79, 2.79, 2.85]}, "largest_move_of_the_host_A": 0.09, "guest_Bader_charge_e": -0.33, "change_in_work_function_eV": -0.12, "segregation_energy_eV": -1.66}, "change_in_work_of_separation_eV_per_guest": {"r²SCAN": -0.16, "PBEsol": -0.06, "RPBE": -0.14}, "at_this_coverage": {"r²SCAN": {"J_m2": -0.04, "percent_of_the_clean_work": -0.7}}, "agreement": "The methods agree on the sign. In r²SCAN, PBEsol and RPBE it lowers the work of this parting, which isn't the easiest. They span 0.10 eV, or 62% of the largest."}}, "structure": {"about": "The lowest form at the boundary, relaxed in r²SCAN, in Å, from the guest outwards. The boundary is normal to z.", "cell": [[5.408, 6.333, 0.0], [-5.408, 6.333, 0.0], [0.0, 0.0, 25.388]], "atoms": "P 0.00 0.00 0.00; Ru 1.32 0.93 -1.87; Ru 1.32 0.93 1.87; Ru -1.33 0.93 -1.87; Ru -1.33 0.93 1.87; Ru 1.34 -1.74 -1.31; Ru -1.34 -1.74 -1.31; Ru 1.34 -1.75 1.31; Ru -1.34 -1.75 1.31; Ru 0.00 2.62 0.00; Ru 2.81 0.08 0.00; Ru -2.81 0.08 0.00; Ru 0.00 -0.80 -3.42; Ru 0.00 -0.80 3.42; Ru 0.00 -3.66 0.00; Ru 2.71 2.67 0.00; Ru -2.71 2.67 0.00; Ru 0.00 2.93 -2.89; Ru 0.00 2.93 2.90; Ru 2.70 -0.81 -3.42; Ru 2.70 -0.81 3.42; Ru -2.70 -0.81 3.42; Ru -2.70 -0.81 -3.42; Ru 0.00 -3.37 -2.91; Ru 0.00 -3.37 2.91; Ru 4.07 0.96 -1.96; Ru 4.07 0.96 1.96; Ru -4.07 0.96 -1.96; Ru -4.07 0.96 1.96; Ru 1.35 1.20 -4.50; Ru -1.35 1.20 -4.50; Ru 1.35 1.19 4.50; Ru -1.35 1.20 4.50; Ru -1.34 4.55 1.31; Ru 1.34 4.55 1.31; Ru 1.34 4.55 -1.31; Ru -1.34 4.55 -1.31; Ru 2.70 2.95 -2.88; Ru -2.71 2.95 -2.88; Ru 2.70 2.95 2.89; Ru -2.71 2.95 2.89; Ru 1.35 -2.55 -5.01; Ru 1.35 -2.55 5.01; Ru -1.36 -2.55 -5.01; Ru -1.36 -2.55 5.02; Ru 0.00 -0.55 -6.06; Ru 0.00 -0.55 6.06; Ru 4.05 1.19 -4.53; Ru 4.05 1.19 4.53; Ru -4.06 1.19 -4.53; Ru -4.06 1.19 4.53; Ru 0.00 -6.26 0.00; Ru 1.35 3.78 -5.00; Ru -1.36 3.78 -5.00; Ru 1.35 3.78 5.01; Ru -1.36 3.78 5.01; Ru 0.00 5.52 -3.44; Ru 0.00 5.52 3.44; Ru 2.70 -0.54 -6.06; Ru -2.71 -0.54 -6.06; Ru 2.70 -0.54 6.06; Ru -2.71 -0.54 6.06; Ru 0.00 2.05 -6.59; Ru 0.00 2.05 6.59; Ru 2.70 2.06 6.61; Ru 2.70 2.06 -6.61; Ru -2.70 2.06 6.61; Ru -2.70 2.06 -6.61; Ru 0.00 -4.28 -6.61; Ru 0.00 -4.28 6.61; Ru 1.35 -2.26 -7.66; Ru -1.35 -2.26 -7.66; Ru 1.35 -2.26 7.66; Ru -1.35 -2.26 7.66; Ru 1.35 0.33 -8.15; Ru -1.35 0.33 -8.15; Ru 1.35 0.33 8.15; Ru -1.35 0.33 8.15; Ru 0.00 5.79 -6.06; Ru 0.00 5.79 6.06; Ru 1.35 4.07 -7.66; Ru -1.35 4.07 -7.66; Ru 1.35 4.07 7.66; Ru -1.35 4.07 7.66; Ru 4.05 0.33 -8.16; Ru 4.05 0.33 8.16; Ru -4.06 0.33 -8.16; Ru -4.06 0.33 8.16; Ru 0.00 2.32 -9.24; Ru 0.00 2.32 9.24; Ru 0.00 -1.44 9.77; Ru 0.00 -1.44 -9.77; Ru 2.70 2.32 -9.24; Ru -2.71 2.32 -9.24; Ru 2.70 2.32 9.24; Ru -2.71 2.32 9.24; Ru 0.00 -4.02 -9.24; Ru 0.00 -4.02 9.25; Ru 2.70 -1.44 -9.77; Ru 2.70 -1.44 9.77; Ru -2.71 -1.44 -9.77; Ru -2.71 -1.44 9.77; Ru 1.35 0.56 -10.74; Ru -1.35 0.56 -10.74; Ru 1.35 0.56 10.74; Ru -1.35 0.56 10.74; Ru 0.00 4.90 9.77; Ru 0.00 4.90 -9.77; Ru 4.05 0.56 -10.74; Ru 4.05 0.56 10.74; Ru -4.06 0.56 -10.74; Ru -4.06 0.56 10.74; Ru 1.35 -3.04 -11.38; Ru -1.35 -3.04 -11.38; Ru 1.35 -3.04 11.39; Ru -1.35 -3.04 11.39; Ru 1.35 3.29 -11.38; Ru -1.35 3.29 -11.38; Ru 1.35 3.29 11.39; Ru -1.35 3.29 11.39; Ru 0.00 -1.15 -12.69; Ru 0.00 1.44 -12.69; Ru 2.70 -1.15 -12.69; Ru -2.71 -1.15 -12.69; Ru 2.70 1.44 -12.69; Ru -2.71 1.44 -12.69; Ru 0.00 -4.89 -12.69; Ru 0.00 5.18 -12.69"}, "run_times": ["relaxations with the learned potential PET-MAD, which propose the guest's sites, 3 runs (96 to 128 atoms): 162 to 352 s each on 16 vCPUs (AMD EPYC, Intel Xeon).", "r²SCAN relaxation, 14 runs (96 to 129 atoms): 79 to 568 s each on 8 vCPUs (AMD EPYC).", "r²SCAN single point, with a search for lower electronic states, in the DFT code, 2 runs (96 atoms): 659 to 805 s each on 8 vCPUs (AMD EPYC).", "PBEsol stresses of the perfect crystal, for its lattice, in the DFT code (2 atoms): 13 s on 16 vCPUs (AMD EPYC).", "PBEsol single point, with a search for lower electronic states, in the DFT code, 2 runs (96 atoms): 295 to 418 s each on 8 vCPUs (AMD EPYC).", "RPBE stresses of the perfect crystal, for its lattice, in the DFT code (2 atoms): 13 s on 16 vCPUs (AMD EPYC).", "RPBE single point, with a search for lower electronic states, in the DFT code, 2 runs (96 atoms): 255 to 379 s each on 8 vCPUs (AMD EPYC).", "r²SCAN single point, with a search for lower electronic states, in the DFT code (128 atoms): 493 s on 16 vCPUs (AMD EPYC).", "r²SCAN single point, with a search for lower electronic states, in the DFT code, 10 runs (128 to 129 atoms): 39 to 79 s each on one H200.", "PBEsol single point, with a search for lower electronic states, in the DFT code, 5 runs (128 to 129 atoms): 19 to 29 s each on one H200.", "RPBE single point, with a search for lower electronic states, in the DFT code, 5 runs (128 to 129 atoms): 20 to 31 s each on one H200.", "r²SCAN relaxation, 6 runs (128 to 129 atoms): 12 to 18 s each on one H200."]}